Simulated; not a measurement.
{"formula": "La2Ge3", "space_group": "P-1", "property": "plasma frequency and Fermi velocity", "method": {"name": "r²SCAN", "program": "The DFT code and BoltzTraP2 26.3.1", "known_error": "In our tests on 28 metals, its plasma frequencies missed the measured ones by 13% in the median and were mostly too high, most of all in the magnets Fe and FeSn, at 1.7 and 2.6 times the measured."}, "notes": ["BoltzTraP2 interpolated the bands from 602 irreducible k-points. The sums over the Fermi surface are at 300 K, without spin–orbit coupling. The plasma frequency is Drude's, unscreened. All electrons are taken to have one mean free path λ, which isn't calculated. Correlations that make electrons heavier are left out."], "caution": "The crystal's structure or ground state is in some doubt; see the notes after the results.", "structure": {"cell": {"a": 6.12, "b": 8.483, "c": 10.577, "alpha": 108.82, "beta": 96.87, "gamma": 99.42}, "sites": [["La", "2i", 0.0427, 0.2446, 0.4533], ["La", "2i", 0.1379, 0.2438, 0.8717], ["La", "2i", 0.3202, 0.5449, 0.2452], ["La", "2i", 0.4337, 0.0738, 0.1679], ["Ge", "2i", 0.0624, 0.8307, 0.875], ["Ge", "2i", 0.1885, 0.5537, 0.7276], ["Ge", "2i", 0.2399, 0.9143, 0.3724], ["Ge", "2i", 0.3316, 0.6702, 0.9859], ["Ge", "2i", 0.349, 0.0897, 0.6262], ["Ge", "2i", 0.4307, 0.6336, 0.5599]], "relaxed_in": "r²SCAN", "starting_structure": "a guess, made by putting other elements into another crystal's structure, and relaxing or resizing it with learned potentials"}, "values": {"plasma_frequency_eV": 1.82, "rms_fermi_velocity_1e5_m_per_s": 2.72, "resistivity_times_mean_free_path_1e-16_ohm_m2": 43.2, "lowest_plasma_frequency_eV": 1.48, "highest_plasma_frequency_eV": 2.12, "resistivity_times_mean_free_path_along_best_axis_1e-16_ohm_m2": 32.3, "resistivity_times_mean_free_path_along_worst_axis_1e-16_ohm_m2": 61.4}, "ground_state": {"method": "r²SCAN", "program": "dft", "energy_above_hull_meV_per_atom": 14, "magnetic_order": "none"}, "notes_on_the_results": {"notes": ["The plasma frequency is 2.12 eV at 12° from c, 1.80 at 24° from [1−10] and 1.48 at 12° from [110], with a root mean square of 1.82. On their own k-mesh, these sums have 0.43 states per eV and atom at the Fermi level.", "The resistivity times λ is 32.3 × 10⁻¹⁶ Ω m² at 12° from c, 45.1 at 21° from [1−10] and 61.4 at 14° from [110], with a harmonic mean of 43.2.", "The remaining notes are on the crystal's structure and ground state.", "Learned potentials relaxed some other structures of this formula and put them higher, and DFT didn't calculate them, so one may still be lower."]}, "run_times": {"this_property": ["r²SCAN single point with band energies, 5 runs (20 atoms, 96 k-points): from 38 s (bands at 82 k-points) to 3.3 min (bands at 320 k-points) on 16 vCPUs, summing to 10 min.", "BoltzTraP2, band interpolation and Boltzmann transport, 3 runs (20 atoms, 6 bands): from 3 s (82 irreducible k-points) to 4 s (602 irreducible k-points) on 4 vCPUs (AMD EPYC), summing to 10 s.", "Together these used 2.7 vCPU-hours."]}}